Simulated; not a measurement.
{"title": "Ordered monolayers of R–COOH (R = phenyl) on bare α-Al₂O₃(0001)", "method": "Plane-wave PAW DFT in VASP 6.6.1, at 0 K with no vibrations. rev-vdW-DF2 relaxed the structures, and r²SCAN+rVV10, optB88-vdW and BEEF-vdW are single points on those. The three vdW-DFs use VASP's recommended PAW datasets at 500 eV, and r²SCAN+rVV10 harder ones at 600 eV. The single points have real-space projectors, a dipole correction and on a metal a finer mesh of k-points than the relaxations. Smearing is Gaussian, of 0.15 eV on a metal and otherwise 0.03, and energies are extrapolated to none. At each density, rigid molecules with extended chains were packed from random starts, the learned potential PET-MAD-S with D3 relaxed and varied the best of those, and DFT relaxed the lowest few. The free molecule is the lowest of up to four conformers, with its chain extended. A second search on the potential began from the lowest arrangements of the heads and their protons that it had found with ethyl tails.", "known_errors": "This kind of calculation missed our marks against measured monolayers, each of which was compared at its measured density, or else at the one with the lowest energy per molecule. For 33 layers the change of work function was off by 0.5 to 0.6 eV (69 to 87%, by the functional), mostly too negative, which is about as poor as guessing one value. Only 8 of those were measured from a clean face, and there rev-vdW-DF2 was off by 0.4 eV (56%). The tilts of 22 were off by 23° (109%), mostly too large. The thicknesses of 13 were off by 18%, and the densities of 18 by 19%, both mostly too small. The energies are unchecked. A second, harder search of 55 random layers found a packing over 0.1 eV lower for 3 of them, by up to 0.3 eV (16%). It moved their changes of work function, which depend strongly on the packing, by about 0.14 eV (12%) on average, and by up to 1.6 eV. Finer k-points moved 16 layers' energies by at most 0.02 eV (0.3% on average). The layer is a perfect crystal with at most three molecules in its cell, on a flat face. So small a cell can space the heads unevenly, which overstates a layer's crowding. A real layer has disordered chains, domains and pinholes, and may rebuild the face, as thiolates do on Cu, Ag and Au by binding adatoms. The search started from the stated form of the head, with acidic protons free to move, so another form may be lower. No barrier to forming the layer, or to its falling apart, was calculated. The energies leave out the entropy that a gas loses on binding, and any solvent, so they don't by themselves say which density forms. ", "face": {"name": "bare α-Al₂O₃(0001)", "made": "The slab was cut from the bulk crystal, with 4 Al–O₃–Al layers, of which the lowest is held. Its back is bare and relaxed. It keeps the lattice constants of r²SCAN+rVV10, and was relaxed again in each layer's own cell."}, "molecule": {"formula": "C₇H₆O₂", "smiles": "OC(=O)c1ccccc1", "R": "phenyl"}, "equation": "R–COOH → RCOO* + H*", "notation": "* marks what is on the face, and a negative energy is downhill from the clean face and the gas. The H* is on one of the face's anions. A tilt is from the face's normal, and the thickness runs from the clean face's highest atom to each molecule's highest, both other than H, and is averaged over the cell's molecules. The change of work function is that of the vacuum level over the face, against that under the slab. It leaves out band bending.", "layers": [{"molecules_per_nm²": 5.11, "area_per_molecule_Å²": 19.6, "molecules_in_the_cell": 2, "k_points": "2×4", "energy_of_the_equation_per_molecule_eV": {"rev-vdW-DF2": -2.46, "r²SCAN+rVV10": -2.65, "optB88-vdW": -2.73, "BEEF-vdW": -2.11}, "energy_per_area_in_rev-vdW-DF2_eV_per_nm²": -12.6, "change_of_work_function_eV": {"rev-vdW-DF2": -1.72, "r²SCAN+rVV10": -1.69, "optB88-vdW": -1.73, "BEEF-vdW": -1.64}, "tilt_of_each_tail_degrees": [5, 2], "thickness_Å": 7.1, "each_molecule's_bonds_to_the_face_Å": ["O–Al 1.96, O–Al 2.03", "O–Al 1.81"], "packings_relaxed_with_the_potential": 416, "DFT's_other_packings_above_it_eV_per_molecule": [0.0, 0.03, 0.05]}, {"molecules_per_nm²": 3.41, "area_per_molecule_Å²": 29.3, "molecules_in_the_cell": 2, "k_points": "2×4", "energy_of_the_equation_per_molecule_eV": {"rev-vdW-DF2": -2.65, "r²SCAN+rVV10": -2.77, "optB88-vdW": -2.91, "BEEF-vdW": -2.49}, "energy_per_area_in_rev-vdW-DF2_eV_per_nm²": -9.0, "change_of_work_function_eV": {"rev-vdW-DF2": -1.26, "r²SCAN+rVV10": -1.24, "optB88-vdW": -1.27, "BEEF-vdW": -1.2}, "tilt_of_each_tail_degrees": [36, 19], "thickness_Å": 6.5, "each_molecule's_bonds_to_the_face_Å": ["O–Al 1.86, O–Al 1.86", "O–Al 1.81"], "packings_relaxed_with_the_potential": 422, "DFT's_other_packings_above_it_eV_per_molecule": [0.09, 0.14]}, {"molecules_per_nm²": 2.56, "area_per_molecule_Å²": 39.1, "molecules_in_the_cell": 1, "k_points": "2×4", "energy_of_the_equation_per_molecule_eV": {"rev-vdW-DF2": -2.54, "r²SCAN+rVV10": -2.73, "optB88-vdW": -2.81, "BEEF-vdW": -2.18}, "energy_per_area_in_rev-vdW-DF2_eV_per_nm²": -6.5, "change_of_work_function_eV": {"rev-vdW-DF2": -0.32, "r²SCAN+rVV10": -0.28, "optB88-vdW": -0.32, "BEEF-vdW": -0.28}, "tilt_of_each_tail_degrees": [82], "thickness_Å": 4.1, "each_molecule's_bonds_to_the_face_Å": ["O–Al 1.76"], "packings_relaxed_with_the_potential": 192, "DFT's_other_packings_above_it_eV_per_molecule": [0.05, 0.05]}], "between_the_densities": {"molecules_per_nm²_with_the_lowest_energy_per_molecule": {"rev-vdW-DF2": 3.41, "r²SCAN+rVV10": 3.41, "optB88-vdW": 3.41, "BEEF-vdW": 3.41}, "one_density_is_within_0.05_eV_of_the_lowest_in_every_method": true, "energy_of_each_added_molecule_eV": {"from 2.56 to 3.41 per nm²": {"rev-vdW-DF2": -3.0, "r²SCAN+rVV10": -2.9, "optB88-vdW": -3.2, "BEEF-vdW": -3.4}, "from 3.41 to 5.11 per nm²": {"rev-vdW-DF2": -2.1, "r²SCAN+rVV10": -2.4, "optB88-vdW": -2.4, "BEEF-vdW": -1.4}}, "note": "An added molecule's energy is a small difference between two layers, which magnifies their errors several times."}, "structure_of_one_layer": {"molecules_per_nm²": 5.11, "cell_Å": [[2.695, 7.779, 0.0], [-4.491, 1.556, 0.0], [0.0, 0.0, 30.0]], "atoms_Å": ["Al -4.49 1.56 1.00 held", "O -1.57 0.59 1.14 held", "O -0.62 3.01 1.14 held", "O -3.19 2.62 1.14 held", "Al -3.59 4.15 2.00 held", "Al -1.80 2.08 2.30", "O 0.61 4.04 3.29", "O -0.22 1.62 3.30", "O -2.19 3.66 3.29", "Al -0.00 0.00 4.18", "Al 0.90 2.59 4.63", "O -0.61 3.21 5.50", "O -3.38 2.53 5.51", "O 1.32 8.27 5.55", "Al -1.82 2.11 6.48", "Al 0.05 -0.00 6.76", "O -2.00 3.57 7.66", "O -2.93 1.10 7.64", "O -0.32 1.57 7.74", "Al 1.03 2.71 8.28", "Al -0.90 4.67 1.00 held", "O -2.47 5.26 1.14 held", "O -1.52 7.68 1.14 held", "O 0.40 5.74 1.14 held", "Al 0.00 7.26 2.00 held", "Al -2.69 6.74 2.30", "O -0.28 8.72 3.31", "O -1.11 6.29 3.30", "O 1.40 6.79 3.30", "Al -0.90 4.66 4.19", "Al 0.00 7.27 4.65", "O -1.55 7.90 5.50", "O 0.24 5.64 5.50", "O -2.27 5.14 5.46", "Al 1.81 5.12 6.41", "Al -0.86 4.69 6.81", "O 1.54 6.78 7.82", "O 0.67 4.27 7.64", "O -1.30 6.25 7.61", "Al -0.16 7.30 8.41", "O 0.21 6.36 10.10", "C -0.68 7.08 10.70", "O -1.30 7.94 9.97", "C -0.91 6.96 12.15", "C -1.65 7.95 12.80", "C -1.75 7.93 14.19", "C -1.14 6.91 14.92", "C -0.43 5.90 14.26", "C -0.31 5.93 12.87", "H -2.12 8.74 12.21", "H -2.31 8.72 14.70", "H -1.22 6.89 16.01", "H 0.04 5.09 14.83", "H 0.27 5.17 12.34", "O -5.60 3.01 10.17", "C -4.65 3.62 10.73", "O -3.65 4.17 10.08", "C -4.63 3.75 12.21", "C -5.76 3.37 12.94", "C -5.76 3.42 14.33", "C -4.61 3.84 15.01", "C -3.48 4.23 14.28", "C -3.49 4.19 12.89", "H -6.65 3.04 12.39", "H -6.66 3.13 14.88", "H -4.60 3.87 16.10", "H -2.59 4.56 14.81", "H -2.61 4.49 12.32", "H -0.81 1.44 8.65", "H 1.96 6.39 8.63"]}, "run_times": ["rev-vdW-DF2 relaxation of a molecule in VASP, with the learned potential PET-MAD-S choosing the steps (15 atoms): 346 s on 32 vCPUs (AMD EPYC).", "single points of a molecule in VASP, in rev-vdW-DF2, optB88-vdW, BEEF-vdW (15 atoms): 244 s on 32 vCPUs (AMD EPYC).", "single points of a molecule in VASP, in r²SCAN+rVV10 (15 atoms): 182 s on 32 vCPUs (AMD EPYC).", "search over packings with the learned potential PET-MAD-S and D3, 12 runs (62 to 90 atoms): 427 to 1,163 s each on 32 vCPUs (AMD EPYC).", "rev-vdW-DF2 relaxation in VASP, with the learned potential PET-MAD-S choosing the steps, 13 runs (55 to 90 atoms): 365 to 1,098 s each on 32 vCPUs (AMD EPYC, Intel Xeon).", "rev-vdW-DF2 relaxation in VASP, with the learned potential PET-MAD-S choosing the steps, 3 runs (40 atoms): 460 to 687 s each on 16 vCPUs (AMD EPYC).", "single points in VASP, in rev-vdW-DF2, optB88-vdW, BEEF-vdW, 4 runs (55 to 90 atoms): 470 to 816 s each on 32 vCPUs (AMD EPYC, Intel Xeon).", "single points in VASP, in r²SCAN+rVV10, 5 runs (40 to 90 atoms): 438 to 1,109 s each on 32 vCPUs (AMD EPYC, Intel Xeon).", "single points in VASP, in rev-vdW-DF2, with spin, 3 runs (55 to 90 atoms): 447 to 489 s each on 32 vCPUs (AMD EPYC, Intel Xeon).", "single points in VASP, in rev-vdW-DF2, optB88-vdW, BEEF-vdW (40 atoms): 376 s on 16 vCPUs (Intel Xeon).", "search over packings with the learned potential PET-MAD-S and D3, 6 runs (51 to 55 atoms): 198 to 424 s each on 16 vCPUs (AMD EPYC, Intel Xeon)."]}